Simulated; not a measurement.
{"formula": "Ga2AlSb3", "space_group": "I-4m2", "property": "lattice thermal conductivity", "of": {"temperature_K": 600}, "method": {"name": "the phonons' Boltzmann equation with three-phonon, four-phonon and isotope scattering, and wave-like tunnelling between branches, on forces from r²SCAN+rVV10", "program": "The DFT code, phono3py 4.13 and FourPhonon 1.3, with our own scripts for the force constants", "known_error": "In our test of r²SCAN near 300 K on 44 crystals that are bonded in three dimensions, it lay typically 13% above single crystals' measured values and 50% above polycrystals', and one in ten was off by a factor of 2."}, "notes": ["Ga and Al are ordered here on sites with like surroundings, over which a real sample may mix them at random. The conductivity is the ordered model's. Scattering by disorder is left out, so the disordered alloy's may be several times lower, above all where it mixes unlike masses.", "The conductivity is a mean over directions, for the perfect lattice as it is at 0 K, whether or not that survives to this temperature.", "The force constants were fitted to the forces in 156 randomly displaced supercells, with Born charges found by perturbation theory with r²SCAN.", "The strongest bonds set the cubic forces' share, which says little of a loosely held atom.", "The carriers' medians are weighted by the heat that each mode carries, and that of the free path needn't be the product of the other two. These medians follow whichever modes still carry the heat, so more scattering can raise them.", "Branches are counted from the lowest at each wavevector.", "The phonons' mesh has 1,734 wavevectors, and a listed mode's share of the heat is that of all its equivalent wavevectors together. The modes nearest Γ also stand for the longer waves that the mesh misses, so their shares, and those of the lowest frequencies, depend on the mesh. The four-phonon rates are sampled at random, so the lifetime and share of a mode that is scattered mostly that way can be far off.", "Tunnelling between branches is in the conductivity, and is left out of the shares of the heat and of the medians.", "The grains' walls are taken to scatter every phonon. The values by axis within one grain have the bulk crystal's tunnelling.", "An element's sites are numbered in the order in which the structure lists them.", "Wavevectors q are in the reciprocal axes of the conventional cell.", "The values leave out spin–orbit coupling.", "The remaining notes are on the crystal's structure and ground state.", "Without spin–orbit coupling, a narrow gap in r²SCAN+rVV10 of a compound of Sb, Te, Hg or Tl can be too wide as well as too narrow.", "With spin–orbit coupling a gap in r²SCAN+rVV10 is usually too narrow, so it needn't be nearer the real one than the gap without."], "values": {"conductivity_W_per_m_K": 15, "conductivity_by_axis_W_per_m_K": {"a": 16, "b": 16, "c": 12}, "isotopically_pure_conductivity_W_per_m_K": 15, "conductivity_in_100_nm_grains_W_per_m_K": 5.1, "conductivity_by_axis_within_one_100_nm_grain_W_per_m_K": {"a": 5.8, "b": 5.8, "c": 3.6}, "frequency_below_which_heat_is_carried_in_100_nm_grains_cm-1": {"50%": 55, "90%": 109}, "percent_of_heat_by_the_lowest_three_branches_in_100_nm_grains": 58, "lattice_thermal_diffusivity_mm2_per_s": 11, "isochoric_heat_capacity_MJ_per_m3_K": 1.42, "heat_carriers": {"median_free_path_nm": 440, "median_speed_km_per_s": 2.4, "median_lifetime_ps": 170, "percent_of_heat_capacity_that_carries_half_the_heat": 0.67}, "frequency_below_which_heat_is_carried_cm-1": {"50%": 35, "90%": 76}, "percent_of_heat_by_frequency_cm-1": {"0 to 30": 35, "30 to 40": 28, "40 to 50": 13, "50 to 60": 8, "60 to 70": 4, "70 to 80": 3, "80 to 90": 2, "90 to 100": 2, "over 100": 5}, "percent_of_heat_by_branch": {"1": 26, "2": 32, "3": 26, "4": 4, "5": 3, "6": 2, "7 to 18": 8}, "modes_that_carry_the_most_heat": [{"branch": 3, "at": "q = (1/17, 0, 1/3)", "equivalent_wavevectors": 8, "frequency_cm-1": 34, "speed_km_per_s": 4.5, "lifetime_ps": 210, "percent_of_heat": 5.4}, {"branch": 2, "at": "q = (2/17, 1/17, 1/3)", "equivalent_wavevectors": 16, "frequency_cm-1": 29, "speed_km_per_s": 2.6, "lifetime_ps": 300, "percent_of_heat": 3.7}, {"branch": 3, "at": "q = (1/17, 0, 0)", "equivalent_wavevectors": 4, "frequency_cm-1": 21, "speed_km_per_s": 4.5, "lifetime_ps": 300, "percent_of_heat": 3.7}, {"branch": 3, "at": "q = (1/17, 1/17, 0)", "equivalent_wavevectors": 4, "frequency_cm-1": 27, "speed_km_per_s": 4.2, "lifetime_ps": 330, "percent_of_heat": 3.1}, {"branch": 3, "at": "q = (1/17, 1/17, 1/3)", "equivalent_wavevectors": 8, "frequency_cm-1": 39, "speed_km_per_s": 4.1, "lifetime_ps": 140, "percent_of_heat": 2.5}, {"branch": 2, "at": "q = (1/17, 1/17, 1/3)", "equivalent_wavevectors": 8, "frequency_cm-1": 24, "speed_km_per_s": 2.7, "lifetime_ps": 290, "percent_of_heat": 2.4}, {"branch": 1, "at": "q = (2/17, 1/17, 1/3)", "equivalent_wavevectors": 16, "frequency_cm-1": 25, "speed_km_per_s": 2.3, "lifetime_ps": 220, "percent_of_heat": 2.1}, {"branch": 2, "at": "q = (2/17, 1/17, 0)", "equivalent_wavevectors": 8, "frequency_cm-1": 27, "speed_km_per_s": 2.5, "lifetime_ps": 340, "percent_of_heat": 2.0}], "heat_capacity_weighted_anharmonic_linewidth_percent_of_frequency": 1.3, "cubic_forces_at_classical_thermal_displacements_percent_of_harmonic": 24, "four_phonon_percent_of_heat_carrying_phonons_scattering": 34, "tunnelling_percent_of_conductivity": 1}, "structure": {"cell": {"a": 4.329, "c": 18.37}, "sites": [["Ga", "4e", 0, 0, 0.3328], ["Al", "2a", 0, 0, 0], ["Sb", "2c", 0, 0.5, 0.25], ["Sb", "4f", 0, 0.5, 0.584]], "relaxed_in": "r²SCAN+rVV10", "starting_structure": "a guess, made by putting other elements into another crystal's structure, and relaxing or resizing it with learned potentials"}, "ground_state": {"method": "r²SCAN+rVV10", "program": "dft", "energy_above_hull_meV_per_atom": 3, "magnetic_order": "none"}, "notes_on_the_results": {"notes": ["The conductivity would be 65% higher without four-phonon scattering, and 1% higher in the relaxation-time approximation.", "Our own correction for the longest sound waves, which phono3py's mesh samples poorly, gives 11% of the conductivity.", "By the fitted force constants, the lowest optical mode at Γ is 56 cm⁻¹, moving the atoms mostly perpendicular to c, with 59% of its kinetic energy on Sb (30% on Sb2 and 29% on Sb1) and 41% on Ga; and the lowest mode of the waves that double the cell, at the zone-boundary point q = (0, 0, 1), is 41 cm⁻¹, moving the atoms mostly perpendicular to c, with 62% of its kinetic energy on Sb (40% on Sb1 and 22% on Sb2) and 38% on Ga.", "A separate calculation of its harmonic spectrum, by frozen waves, found no imaginary mode at its own wavevectors."]}, "run_times": {"this_property": ["Drawing of randomly displaced supercells: 2 s on 4 vCPUs (Intel Xeon).", "r²SCAN+rVV10 single point, 80 runs: from 5 s (30 atoms, 2×2×2 k-mesh) to 18 s (30 atoms, 3×3×3 k-mesh) on 16 vCPUs (AMD EPYC), summing to 13 min.", "r²SCAN+rVV10 single point, 80 runs: from 10 s (18 atoms, 12 k-points) to 21 s (24 atoms, 2×2×2 k-mesh) on 4 vCPUs (AMD EPYC), summing to 22 min.", "r²SCAN DFPT permittivity and Born charges with their ground state (6 atoms, 147 k-points, 1,176-point k-mesh for the density and further k-points of its own for the field's response): 60 s on 16 vCPUs (AMD EPYC).", "phono3py and FourPhonon, phonon Boltzmann transport with three-phonon scattering and randomly sampled four-phonon processes, after a fit of force constants to given forces (6 atoms, 1,734 three-phonon q-points): 3.3 min on 16 vCPUs (AMD EPYC).", "Together these used 6.0 vCPU-hours."]}}